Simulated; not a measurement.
{"formula": "BaNi4Au8", "space_group": "I4/mmm", "property": "Bader charges", "method": {"name": "r²SCAN, with Bader's analysis of the density", "program": "our DFT code", "known_error": "In our tests on over 100 crystals, our DFT code's and VASP's mean charges of an element differed by 0.01 e in the median, and by about 0.3 e at most, in perchlorates, where our DFT code's match a calculation with all the electrons."}, "notes": ["Sites are numbered by element in the order of the structure's list, and are given only where an element's atoms differ by 0.05 e or more.", "A Bader charge is not an oxidation state: in a salt it's usually smaller, and in an alloy it also counts how the atoms share the space.", "Our own script averages the atoms' charges, and gives any maximum of the density on a bond between two like atoms of a non-metal or metalloid to those atoms.", "Electrons between the atoms, as in an electride, count as an atom's unless the density has a maximum there.", "The values leave out spin–orbit coupling.", "The remaining notes are on the crystal's structure and ground state.", "r²SCAN can give a metal moments that are too large, or that the real one lacks, and can choose the wrong order."], "caution": "The crystal's structure or ground state is in some doubt; see the notes after the results.", "structure": {"cell": {"a": 9.175, "c": 5.282}, "sites": [["Ba", "2a", 0, 0, 0], ["Ni", "8f", 0.25, 0.25, 0.25], ["Au", "8i", 0.3414, 0, 0], ["Au", "8j", 0.2737, 0.5, 0]], "relaxed_in": "r²SCAN", "starting_structure": "a guess, made by putting other elements into a known structure and scaling its cell"}, "values": {"mean_charges_e": {"Ba": 1.34, "Ni": 0.28, "Au": -0.31}, "charges_of_unlike_sites_e": {"Au1": -0.26, "Au2": -0.36}, "mean_basin_volumes_Å3": {"Ba": 21.2, "Ni": 11.8, "Au": 19.3}}, "ground_state": {"method": "r²SCAN", "program": "our DFT code", "energy_above_hull_meV_per_atom": 114, "magnetic_order": "antiferromagnetic", "kind_of_order_is_decided_in_this_method": false}, "notes_on_the_results": {"notes": ["The remaining notes are on the crystal's structure and ground state.", "The magnetic order is undecided, since the lowest states are too close to rank with confidence."]}, "run_times": {"this_property": ["Our DFT code, r²SCAN single point with Bader charges, with its SCF unconverged (26 atoms, 192 k-points, spin-polarised): 7.1 min on 16 vCPUs (Intel Xeon).", "Our DFT code, r²SCAN single point with Bader charges (26 atoms, 192 k-points, spin-polarised): 11 min on 32 vCPUs (Intel Xeon).", "Together these used 7.8 vCPU-hours."]}}